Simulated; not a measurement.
{"series": "Pairs of F on a site of O with a defect on a site of O in bixbyite Y2O3, at the charge 0", "what_changes": "the partner", "about": "These values are gathered from the members' own records, and the series may have further members that aren't given here. A pair of members is compared in the methods that have both. The methods disagree on it if two put it in opposite orders, each by more than any stated margin, and it's otherwise too close to tell if one is within that margin. Signs are counted likewise. A percentage is null where the mean size is within the margin. Agreement between methods doesn't show that they're right.", "quantities": [{"quantity": "the relaxation volume, in Å³", "methods_and_checks": ["Plane-wave PAW DFT, from supercells' stresses, with each method on its own lattice. Against measurements, and as a share of their mean size, HSE06 missed the volumes of 12 dopants in Si, Ge, GaAs and diamond by 20% on average, the pressure shifts of 16 levels in Si, Ge, GaAs and InP by 19%, and the traceless dipoles of 6 defects in Si and diamond by 26%, with every clear sign right. Most of those levels' shifts are largely the band's own. No other host was checked, and so no oxide or nitride."], "members": [{"member": "F on a site of O", "HSE06": 5.6, "DD-r²SCAN": 5.1, "r²SCAN": 5.2}, {"member": "N on a site of O", "HSE06": 4.0, "DD-r²SCAN": 3.8, "r²SCAN": 3.8}], "agreement": {"margin": 0.7, "all methods": {"on_each_member's_sign": {"agree": 2, "disagree": 0}, "on_each_pair's_order": {"agree": 1, "disagree": 0}}, "DD-r²SCAN against HSE06": {"on_each_member's_sign": {"agree": 2, "disagree": 0}, "on_each_pair's_order": {"agree": 1, "disagree": 0}, "mean_difference": -0.35, "mean_absolute_difference_as_percent_of_the_mean_size": 7.3, "mean_absolute_difference_in_changes_between_members_as_percent_of_their_mean_size": 18.7}, "r²SCAN against HSE06": {"on_each_member's_sign": {"agree": 2, "disagree": 0}, "on_each_pair's_order": {"agree": 1, "disagree": 0}, "mean_difference": -0.3, "mean_absolute_difference_as_percent_of_the_mean_size": 6.2, "mean_absolute_difference_in_changes_between_members_as_percent_of_their_mean_size": 12.5}}}]}